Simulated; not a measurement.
{"formula": "FrTcF6", "space_group": "R-3m", "property": "effective masses", "method": {"name": "r²SCAN without spin–orbit coupling or phonons, as the bare bands' conductivity masses, averaged over each edge's carriers at 300 K", "program": "The DFT code and BoltzTraP2 26.3.1"}, "notes": ["A carrier's mass is the harmonic mean over directions.", "The distance to the next band is the least at one k-point, among the states within 0.1 eV of the edge.", "The masses are averaged over magnetic domains.", "A density-of-states mass is that of one band with both spins which would hold as many carriers.", "Spin–orbit coupling on its heavy atoms can change the masses markedly.", "The moments are held in their order, which a real crystal may have lost at 300 K. Another order, even of nearly the same energy, can halve or double a heavy mass.", "Coordinates of k are in the reciprocal axes of the conventional cell.", "The remaining notes are on the crystal's structure and ground state.", "Nearly all the compounds of Fr from which the hull is built are copies of like elements' compounds, so a missing competing phase is likelier than usual.", "r²SCAN can choose the wrong magnetic order, or give one to a crystal that really has none."], "caution": "Some of these results are doubtful; see the notes after them.", "values": {"electron_mass_mₑ": 14, "electron_masses_by_direction_mₑ": {"in the ab plane": 13, "along c": 15}, "electron_density_of_states_mass_mₑ": 6.7, "effective_density_of_conduction_states_at_300_K_per_cm3": 4.4e+20, "conduction_bottom_at": "zone-boundary point k = (0.5, 0.5, 0)", "distance_to_the_next_conduction_band_of_its_spin_eV": 4.15, "distance_to_the_conduction_bottom_of_the_other_spin_eV": 0.92, "hole_mass_mₑ": 28, "hole_masses_by_direction_mₑ": {"in the ab plane": 30, "along c": 26}, "hole_density_of_states_mass_mₑ": 13, "effective_density_of_valence_states_at_300_K_per_cm3": 1.1e+21, "valence_top_at": "zone-boundary point k = (0.5, 0.5, 0)", "distance_to_the_next_valence_band_of_its_spin_eV": 0.0, "distance_to_the_valence_top_of_the_other_spin_eV": 2.64}, "structure": {"cell": {"a": 8.14, "c": 8.17}, "sites": [["Fr", "3a", 0, 0, 0], ["Tc", "3b", 0, 0, 0.5], ["F", "18h", 0.1083, 0.8917, 0.6337]], "relaxed_in": "r²SCAN", "starting_structure": "a guess, made by putting other elements into another crystal's structure, with its cell estimated from like compounds, by learned potentials and a fit to DFT's volumes"}, "ground_state": {"method": "r²SCAN", "program": "dft", "energy_above_hull_meV_per_atom": 0, "magnetic_order": "ferromagnetic", "kind_of_order_is_decided_in_this_method": false}, "notes_on_the_results": {"notes": ["The gap of these bands, 0.33 eV, is well under HSE06's, 1.99, so their edges may be other states than the real ones, or have other shapes.", "The remaining notes are on the crystal's structure and ground state.", "The magnetic order is undecided, since the lowest states are too close to rank with confidence.", "A distortion to a lower symmetry strains the crystal by up to 0.4% and shifts atoms by up to 0.03 Å, which is averaged out in the structure that is given.", "Without a U, the gap in r²SCAN of a compound with moments on an open d shell can be several times too narrow."], "on_the_method": {"known_error": "We have no test on magnets or on bands as narrow as its electrons' and holes', whose masses depend strongly on the functional, and whose real carriers often hop as small polarons."}}, "run_times": {"this_property": ["r²SCAN single point with band energies, 4 runs (8 atoms, 240 k-points, spin-polarised): from 18 s (bands at 102 k-points) to 28 s (bands at 320 k-points) on 16 vCPUs (AMD EPYC), summing to 95 s.", "BoltzTraP2, band interpolation and Boltzmann transport (8 atoms, 3 bands, 228 irreducible k-points): 4 s on 4 vCPUs (AMD EPYC).", "Together these used 26 vCPU-minutes."]}}